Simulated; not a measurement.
{"series": "Selective deposition: each precursor on a layer of SiMe₃(NMe₂) [(dimethylamino)trimethylsilane] on Si(100)-(2×1), with one OH and one H on each dimer, and every OH on the same side of the row", "what_changes": "the precursor", "about": "These values are gathered from the members' own records, and the series may have further members that aren't given here. A pair of members is compared in the methods that have both. The methods disagree on it if two put it in opposite orders, each by more than any stated margin, and it's otherwise too close to tell if one is within that margin. Signs are counted likewise. A percentage is null where the mean size is within the margin. Agreement between methods doesn't show that they're right.", "quantities": [{"quantity": "the whole precursor's adsorption energy on the full layer, in eV", "methods_and_checks": ["Plane-wave PAW DFT on slabs in the DFT code. Learned potentials proposed the structures, r²SCAN+rVV10 converged them, and any other method is a single point on those. Energies have no zero-point terms. Each member has the fastest of its searched reactions, by transition-state theory at 250 °C and 10 Pa, so the sort can change along the series. A product can fall back until its by-product leaves, or until a further step uses it up, which is assumed to take a second. An H atom that splits off an arriving molecule on a metal is assumed not to return. The layer is one packing in a small periodic cell, on an ideal slab, and a missing molecule repeats in every cell. A real layer has a range of gaps, and boundaries and dirt, and can spread aside to make room. A co-reactant can also change it, as by hydrolysing a silane's remaining ligands. So these numbers don't say whether a real film grows. No barrier in a layer has been checked against a measurement. Forty cases on layers were searched again, from another seed and with twice the effort. In r²SCAN+rVV10, 76 bound states moved by 0.06 eV on average (5% of the binding), and three were lower by 0.2 to 0.9 eV. 126 reactions' tops moved by 0.15 eV (13% of their mean distance from the gas's level): 12 were lower by 0.2 to 1.3 eV, and 14 higher by 0.2 to 1.0. So the fastest rate at 250 °C moved over a hundredfold on 17 of 75 faces. Both searches share their potentials and their rules for sites, and can miss the same path. These are calculated steps on ideal slabs, and no forecast of whether or where a film grows, even where the methods agree. A rule that we built on such steps called 22 of 50 published cases of selective deposition rightly (44%), where always saying “no selectivity” gets 25."], "members": [{"member": "Hf(NMe₂)₄ [tetrakis(dimethylamido)hafnium]", "r²SCAN+rVV10": -0.58, "rev-vdW-DF2": -0.52, "optB88-vdW": -0.8, "HSE06-D3(BJ)": -0.62, "ωB97M-V": -0.67}, {"member": "HfCl₄ [hafnium tetrachloride]", "r²SCAN+rVV10": -0.3, "rev-vdW-DF2": -0.28, "optB88-vdW": -0.43, "HSE06-D3(BJ)": -0.42, "ωB97M-V": -0.35}, {"member": "MoCl₅ [molybdenum pentachloride]", "r²SCAN+rVV10": -0.66, "rev-vdW-DF2": -0.61, "optB88-vdW": -0.81, "HSE06-D3(BJ)": -0.62}, {"member": "MoO₂Cl₂ [dichlorodioxomolybdenum]", "r²SCAN+rVV10": -0.33, "rev-vdW-DF2": -0.29, "optB88-vdW": -0.44, "HSE06-D3(BJ)": -0.41}, {"member": "Ru(EtCp)₂ [bis(ethylcyclopentadienyl)ruthenium]", "r²SCAN+rVV10": -0.66, "rev-vdW-DF2": -0.6, "optB88-vdW": -0.89, "HSE06-D3(BJ)": -0.68, "ωB97M-V": -0.77}]}, {"quantity": "the energy of the fastest reaction's top on the full layer, from the reactants, in eV", "methods_and_checks": ["Plane-wave PAW DFT on slabs in the DFT code. Learned potentials proposed the structures, r²SCAN+rVV10 converged them, and any other method is a single point on those. Energies have no zero-point terms. Each member has the fastest of its searched reactions, by transition-state theory at 250 °C and 10 Pa, so the sort can change along the series. A product can fall back until its by-product leaves, or until a further step uses it up, which is assumed to take a second. An H atom that splits off an arriving molecule on a metal is assumed not to return. The layer is one packing in a small periodic cell, on an ideal slab, and a missing molecule repeats in every cell. A real layer has a range of gaps, and boundaries and dirt, and can spread aside to make room. A co-reactant can also change it, as by hydrolysing a silane's remaining ligands. So these numbers don't say whether a real film grows. No barrier in a layer has been checked against a measurement. Forty cases on layers were searched again, from another seed and with twice the effort. In r²SCAN+rVV10, 76 bound states moved by 0.06 eV on average (5% of the binding), and three were lower by 0.2 to 0.9 eV. 126 reactions' tops moved by 0.15 eV (13% of their mean distance from the gas's level): 12 were lower by 0.2 to 1.3 eV, and 14 higher by 0.2 to 1.0. So the fastest rate at 250 °C moved over a hundredfold on 17 of 75 faces. Both searches share their potentials and their rules for sites, and can miss the same path. These are calculated steps on ideal slabs, and no forecast of whether or where a film grows, even where the methods agree. A rule that we built on such steps called 22 of 50 published cases of selective deposition rightly (44%), where always saying “no selectivity” gets 25."], "members": [{"member": "Hf(NMe₂)₄ [tetrakis(dimethylamido)hafnium]", "note": "O–[C₃H₉Si]* + Hf(NMe₂)₄ → O–Hf(NMe₂)₃* + [C₃H₉Si]NMe₂, where the inhibitor's group is in square brackets. Its top is a constrained structure, and no saddle.", "r²SCAN+rVV10": 3.73, "rev-vdW-DF2": 3.92, "optB88-vdW": 3.65, "HSE06-D3(BJ)": 3.83, "ωB97M-V": 3.29}, {"member": "HfCl₄ [hafnium tetrachloride]", "note": "O–[C₃H₉Si]* + HfCl₄ → O–HfCl₃* + [C₃H₉Si]Cl, where the inhibitor's group is in square brackets. Its top is a constrained structure, and no saddle.", "r²SCAN+rVV10": 3.04, "rev-vdW-DF2": 3.16, "optB88-vdW": 3.04, "HSE06-D3(BJ)": 2.94, "ωB97M-V": 2.71}, {"member": "MoCl₅ [molybdenum pentachloride]", "note": "Si–H* + MoCl₅ → Si–Cl* + MoHCl₄. Its top is a constrained structure, and no saddle.", "r²SCAN+rVV10": 3.25, "rev-vdW-DF2": 3.3, "optB88-vdW": 3.22, "HSE06-D3(BJ)": 2.91}, {"member": "MoO₂Cl₂ [dichlorodioxomolybdenum]", "note": "O–[C₃H₉Si]* + MoO₂Cl₂ → O–MoOCl₂(O[C₃H₉Si])*, where the inhibitor's group is in square brackets.", "r²SCAN+rVV10": 2.01, "rev-vdW-DF2": 2.15, "optB88-vdW": 1.92, "HSE06-D3(BJ)": 2.23}, {"member": "Ru(EtCp)₂ [bis(ethylcyclopentadienyl)ruthenium]", "note": "O–[C₃H₉Si]* + Ru(EtCp)₂ → O–Ru(EtCp)* + [C₃H₉Si]EtCp, where the inhibitor's group is in square brackets. Its top is a constrained structure, and no saddle.", "r²SCAN+rVV10": 6.12, "rev-vdW-DF2": 6.05, "optB88-vdW": 5.81, "HSE06-D3(BJ)": 6.18, "ωB97M-V": 5.95}]}, {"quantity": "the whole precursor's adsorption energy on the layer with one molecule missing, in eV", "methods_and_checks": ["Plane-wave PAW DFT on slabs in the DFT code. Learned potentials proposed the structures, r²SCAN+rVV10 converged them, and any other method is a single point on those. Energies have no zero-point terms. Each member has the fastest of its searched reactions, by transition-state theory at 250 °C and 10 Pa, so the sort can change along the series. A product can fall back until its by-product leaves, or until a further step uses it up, which is assumed to take a second. An H atom that splits off an arriving molecule on a metal is assumed not to return. The layer is one packing in a small periodic cell, on an ideal slab, and a missing molecule repeats in every cell. A real layer has a range of gaps, and boundaries and dirt, and can spread aside to make room. A co-reactant can also change it, as by hydrolysing a silane's remaining ligands. So these numbers don't say whether a real film grows. No barrier in a layer has been checked against a measurement. Forty cases on layers were searched again, from another seed and with twice the effort. In r²SCAN+rVV10, 76 bound states moved by 0.06 eV on average (5% of the binding), and three were lower by 0.2 to 0.9 eV. 126 reactions' tops moved by 0.15 eV (13% of their mean distance from the gas's level): 12 were lower by 0.2 to 1.3 eV, and 14 higher by 0.2 to 1.0. So the fastest rate at 250 °C moved over a hundredfold on 17 of 75 faces. Both searches share their potentials and their rules for sites, and can miss the same path. These are calculated steps on ideal slabs, and no forecast of whether or where a film grows, even where the methods agree. A rule that we built on such steps called 22 of 50 published cases of selective deposition rightly (44%), where always saying “no selectivity” gets 25."], "members": [{"member": "Hf(NMe₂)₄ [tetrakis(dimethylamido)hafnium]", "r²SCAN+rVV10": -0.83, "rev-vdW-DF2": -0.78, "optB88-vdW": -1.14, "HSE06-D3(BJ)": -0.9, "ωB97M-V": -0.94}, {"member": "HfCl₄ [hafnium tetrachloride]", "r²SCAN+rVV10": -0.99, "rev-vdW-DF2": -0.81, "optB88-vdW": -1.08, "HSE06-D3(BJ)": -1.14, "ωB97M-V": -1.21}, {"member": "MoCl₅ [molybdenum pentachloride]", "r²SCAN+rVV10": -1.16, "rev-vdW-DF2": -1.04, "optB88-vdW": -1.33, "HSE06-D3(BJ)": -1.15}, {"member": "MoO₂Cl₂ [dichlorodioxomolybdenum]", "r²SCAN+rVV10": -0.82, "rev-vdW-DF2": -0.66, "optB88-vdW": -0.89, "HSE06-D3(BJ)": -0.93}, {"member": "Ru(EtCp)₂ [bis(ethylcyclopentadienyl)ruthenium]", "r²SCAN+rVV10": -0.93, "rev-vdW-DF2": -0.88, "optB88-vdW": -1.26, "HSE06-D3(BJ)": -1.0}]}, {"quantity": "the energy of the fastest reaction's top on the layer with one molecule missing, from the reactants, in eV", "methods_and_checks": ["Plane-wave PAW DFT on slabs in the DFT code. Learned potentials proposed the structures, r²SCAN+rVV10 converged them, and any other method is a single point on those. Energies have no zero-point terms. Each member has the fastest of its searched reactions, by transition-state theory at 250 °C and 10 Pa, so the sort can change along the series. A product can fall back until its by-product leaves, or until a further step uses it up, which is assumed to take a second. An H atom that splits off an arriving molecule on a metal is assumed not to return. The layer is one packing in a small periodic cell, on an ideal slab, and a missing molecule repeats in every cell. A real layer has a range of gaps, and boundaries and dirt, and can spread aside to make room. A co-reactant can also change it, as by hydrolysing a silane's remaining ligands. So these numbers don't say whether a real film grows. No barrier in a layer has been checked against a measurement. Forty cases on layers were searched again, from another seed and with twice the effort. In r²SCAN+rVV10, 76 bound states moved by 0.06 eV on average (5% of the binding), and three were lower by 0.2 to 0.9 eV. 126 reactions' tops moved by 0.15 eV (13% of their mean distance from the gas's level): 12 were lower by 0.2 to 1.3 eV, and 14 higher by 0.2 to 1.0. So the fastest rate at 250 °C moved over a hundredfold on 17 of 75 faces. Both searches share their potentials and their rules for sites, and can miss the same path. These are calculated steps on ideal slabs, and no forecast of whether or where a film grows, even where the methods agree. A rule that we built on such steps called 22 of 50 published cases of selective deposition rightly (44%), where always saying “no selectivity” gets 25."], "members": [{"member": "Hf(NMe₂)₄ [tetrakis(dimethylamido)hafnium]", "note": "O–H* + Hf(NMe₂)₄ → O–Hf(NMe₂)₃* + HNMe₂. Its top is a constrained structure, and no saddle.", "r²SCAN+rVV10": -0.69, "rev-vdW-DF2": -0.6, "optB88-vdW": -0.96, "HSE06-D3(BJ)": -0.69, "ωB97M-V": -0.7}, {"member": "HfCl₄ [hafnium tetrachloride]", "note": "O–H* + HfCl₄ → O–HfCl₃* + HCl. Its top is a constrained structure, and no saddle.", "r²SCAN+rVV10": 0.03, "rev-vdW-DF2": 0.15, "optB88-vdW": -0.09, "HSE06-D3(BJ)": -0.07, "ωB97M-V": -0.06}, {"member": "MoCl₅ [molybdenum pentachloride]", "note": "O–H* + MoCl₅ → O–MoCl₄* + HCl.", "r²SCAN+rVV10": 0.27, "rev-vdW-DF2": 0.37, "optB88-vdW": 0.11, "HSE06-D3(BJ)": 0.31}, {"member": "MoO₂Cl₂ [dichlorodioxomolybdenum]", "note": "O–H* + MoO₂Cl₂ → O–MoO₂Cl* + HCl.", "r²SCAN+rVV10": 0.07, "rev-vdW-DF2": 0.17, "optB88-vdW": -0.03, "HSE06-D3(BJ)": -0.03}, {"member": "Ru(EtCp)₂ [bis(ethylcyclopentadienyl)ruthenium]", "note": "Si–H* + Ru(EtCp)₂ → Si–Ru(EtCp)* + EtCpH.", "r²SCAN+rVV10": 2.58, "rev-vdW-DF2": 2.58, "optB88-vdW": 2.25, "HSE06-D3(BJ)": 2.62}]}]}